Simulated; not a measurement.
{"film": "amorphous In–Ga–Zn oxide (In:Ga:Zn = 5:1:6)", "defect": "one H in an oxygen vacancy", "series": "Single H atoms in oxygen vacancies in amorphous In–Ga–Zn oxide (In:Ga:Zn = 5:1:6), from site to site", "method": "Plane-wave PAW DFT in our DFT code, at the one k-point (¼, ¼, ¼) and at the film's own fixed lattice. r²SCAN found the structures, with the middle of a smooth cutoff at 330 eV in the searches and then at 540 eV. HSE06, DD-PBE0 and HISS are single points at those structures, at 510 eV. DD-PBE0 has 1/ε∞ = 0.256 of exact exchange, by the film's calculated ε∞, and HISS is a double range-separated hybrid. An even number of electrons was relaxed without spin, and then tested for a lower magnetic state in r²SCAN, but in the hybrids only at saddles with a narrow gap. \"HSE06, relaxed\" is no single point, but has each structure converged again in HSE06. At each charge DFT relaxed starting structures about the site, and for a full shell that stayed there a learned potential proposed more. The lowest form at the site was taken, which needn't be the lowest in the cell. Where hops were searched, it then settled, step by step, into any lower minimum that it reaches with its electrons kept, either over less than 0.2 eV or, if that minimum is no hop away, by a way no higher than its lowest hop. Values are for the settled form unless they say otherwise. Only forms with the H on metal were searched, and a hydroxyl beside trapped electrons may lie lower. Further electrons count as the defect's if a metal within 4.2 Å of the H has a good share of them, so their trap may be a new bond beside it. Some starts at −1 moved metals or an O by 1 to 3 Å to make room for one, and how fast such a form arises is unknown. The learned potential followed up only the first round of those starts, and only where that gave a new or lower form. A hop moves an O or H by over 1.5 Å to another site, or changes what an H is bonded to. It keeps any trapped electrons at every minimum and saddle on its way, and in r²SCAN has a barrier back of at least 0.15 eV. Its barrier is r²SCAN's highest saddle over the start, with no zero-point energy or correction for images. Where it has several, those within 0.1 eV of that one were tested too, and some lower ones, as where its prefactor is large. Its rate adds the waiting time over any of them that lengthens the wait by a quarter or more in some method. An untested one may still be the slowest. A rate is along that one way, and counts no time in any minimum but the start. A hop's end may fall further. A single hop may be undone, so these aren't the activation energies of diffusion. Climbing-image nudged elastic bands (NEBs) ran towards the likeliest neighbouring minima. A saddle was sought at each hump, and any that converged was relaxed down both sides, until saddles, or NEBs with no hump, joined the two ends, or a few rounds had run. The lowest hops found are given, with each sort of end in turn. Rates are from harmonic transition-state theory with quantum modes and no thermal expansion, times Skodje and Truhlar's tunnelling factor for a parabolic barrier. A prefactor is one saddle's rate divided by exp(−barrier/kT), so it includes the zero-point energy, which the barrier leaves out. Every method's rate has r²SCAN's prefactor, in which any other mode within 15 cm⁻¹ of zero counts as 15. The modes are the whole cell's, at the lower cutoff. Structures and charges are r²SCAN's. In, Ga and Zn count as bonded to O within 2.65, 2.35 and 2.5 Å, and to H within 2.45, 2.2 and 2.25. A bond to O is broken or made if it passes that by 0.15 Å on both sides. Coordinates are in Å from the O, the vacant site, the H or the middle of two H.", "film's_making": "The film is modelled by 7 cubic, periodic and stoichiometric cells of 162 atoms, with no surface and no hydrogen of their own. A learned potential cooled each from a melt, at 10 K/ps from 1,900 to 700 K, at no pressure. 1 more of this film's cells was dropped for beginning to crystallise. r²SCAN relaxed the cells to zero pressure, though a cube keeps a shear stress of about 1 GPa, and aged them: it put a vacancy (neutral, and +2) or a proton at each O, or a hydride beside each metal atom, relaxed, undid that and relaxed again, and kept any form that was over 0.04 eV lower with no O–O or metal–metal bond. A wider search can still find lower ones. A sputtered or ALD film isn't made so, and its structure may differ.", "known_errors": "At 34 sites r²SCAN's search was repeated with twice the effort and another seed. Of their 50 lowest barriers, 37 stayed within 0.05 eV. The rest moved by a median of 24%, and three several-fold, mostly as the defect began in another form. At the full cutoff and with opposite finite differences, 12 hops' r²SCAN prefactors moved by 0.08 of a decade (root mean square; 20%), but the harmonic approximation itself wasn't tested. Converged again in cells eight times as large, in r²SCAN at the lower cutoff, 61 barriers moved by 0.10 eV (root mean square; 12% of their mean), and most where the defect rearranges the film widely. Nine more had saddles whose filled level lay over r²SCAN's conduction edge or within 0.3 eV of it, and at least four of those ionised. Even with their electrons kept at the defect, the nine fell by 25% on average (17% in HSE06 at those structures), and two by over 75%. At the same structures, 31 r²SCAN barriers differed in VASP by 0.05 eV (root mean square; 6%). Against the RPA at the same structures, 36 barriers of defects with H were on average 12% lower in r²SCAN, and 7 to 8% in HSE06 and DD-PBE0, while HISS's scattered by 12%. For 24 of bare vacancies, the root mean square difference was 5% in HSE06 and DD-PBE0, 10% in r²SCAN and 14% in HISS.", "lab_check": "We found no measured barrier or rate that is known to be this defect's, so these values are unchecked. Models of films' anneals and transistors' drift that were built on like calculations have missed their tests against measurements.", "cell": {"atoms": "In30 Ga6 Zn36 O90", "side_Å": 12.78, "film's_density_g/cm³": 6.14}, "site": "cell 3, site 73 (InGaZn), an O that was chosen at random, apart from its cell's others, but its defect then led to a lower form of the cell, in which it needn't be a typical one", "charges": [{"charge": "+1", "start": {"vacant_O_site_in_the_perfect_film": {"its_metals_(and_how_many_O_each_has)": "Ga at 1.83 Å (4 O), Zn at 1.90 Å (4 O), In at 2.19 Å (5 O)", "Bader_charge_e": -1.29, "electron's_potential_energy_over_the_mean_at_O_eV": 0.23}, "hydrogen_is": "H on metal", "hydrogen": [{"nearest_O_Å": 2.668, "its_metals": "Ga at 1.63 Å (3 O), Zn at 1.72 Å (3 O)", "Bader_charge_e": -0.44}]}, "search": "49 relaxations at neighbouring places, 49 NEBs and 51 saddles", "ionising": "It can give electrons to the conduction band, as it becomes a hydroxyl. In r²SCAN the lowest such way found has its top 2.05 eV over the start. That is only an upper bound, and has no rate, since the band lies well over its true edge at this k-point.", "hops": [{"hop": "H moves among the metals", "saddles_on_the_way": 3, "at_the_highest": "a rearrangement on the way", "H_moves_Å": [2.08], "film's_change": {"furthest_move": "Ga by 1.00 Å", "move_over_0.5_Å": "1 Ga, 7 O, 4 Zn and 3 In", "bonds_broken": "6 In–O and 5 Zn–O", "bonds_made": "1 In–O, 1 Ga–O and 4 Zn–O"}, "saddle": {"its_unstable_mode_moves_most": "H", "hydrogen": [{"nearest_O_Å": 2.498, "its_metals": "Zn at 1.59 Å (3 O)", "Bader_charge_e": -0.43}], "atoms_within_3.5_Å_of_the_moving_H_xyz": "H 0.00 0.00 0.00; Zn 0.06 1.58 0.19; Ga 2.00 -1.25 -0.28; Zn -0.97 -2.09 0.79; O 0.63 -2.41 -0.11; O -0.55 -0.70 -2.74; O -1.29 2.12 1.52; O 2.69 -0.26 1.15; O -2.39 -1.77 -0.46; O 1.72 2.52 0.29; O -0.50 2.65 -1.66; O 3.08 -0.52 -1.57", "imaginary_wavenumber_cm⁻¹": 142}, "end": {"hydrogen_is": "H on metal", "hydrogen": [{"nearest_O_Å": 2.735, "its_metals": "Zn at 1.67 Å (3 O), Zn at 1.67 Å (3 O)", "Bader_charge_e": -0.43}]}, "end_over_the_start_eV": {"r²SCAN": 0.34, "HSE06": 0.17, "DD-PBE0": 0.16, "HISS": -0.01, "HSE06, relaxed": 0.13}, "barrier_eV": {"r²SCAN": 0.6, "HSE06": 0.47, "DD-PBE0": 0.47, "HISS": 0.34, "HSE06, relaxed": 0.45}, "barrier's_range_across_methods": {"eV": 0.26, "percent_of_their_mean": 55}, "zero-point_change_eV": 0.01, "other_saddles_that_slow_it": [{"over_r²SCAN's_highest_eV": {"r²SCAN": -0.06, "HSE06": -0.11, "DD-PBE0": -0.11, "HISS": -0.13}, "imaginary_wavenumber_cm⁻¹": 91, "zero-point_change_eV": 0.02, "prefactor_THz": {"100 °C": 21.0, "250 °C": 22.0, "400 °C": 22.0}}], "rates": {"100 °C": {"prefactor_THz": 21.0, "log10_of_the_rate_per_second": {"r²SCAN": 5.2, "HSE06": 7.0, "DD-PBE0": 7.0, "HISS": 8.7, "HSE06, relaxed": 7.2}, "range_in_decades": 3.5, "H's_rate_over_D's": 1.4}, "250 °C": {"prefactor_THz": 23.0, "log10_of_the_rate_per_second": {"r²SCAN": 7.5, "HSE06": 8.8, "DD-PBE0": 8.8, "HISS": 10.1, "HSE06, relaxed": 9.0}, "range_in_decades": 2.6, "H's_rate_over_D's": 1.3}, "400 °C": {"prefactor_THz": 24.0, "log10_of_the_rate_per_second": {"r²SCAN": 8.8, "HSE06": 9.8, "DD-PBE0": 9.8, "HISS": 10.8, "HSE06, relaxed": 9.9}, "range_in_decades": 2.0, "H's_rate_over_D's": 1.2}}, "notes": ["Its rates, and H's over D's (in r²SCAN), count the other saddle given too, while the barrier and the prefactor beside them are those of r²SCAN's highest alone. A height over it is from single points at both saddles, as the search left them, with spin tested only at a narrow gap. Relaxed HSE06 takes HSE06's."]}, {"hop": "from H on metal to a hydroxyl", "saddles_on_the_way": 1, "H_moves_Å": [1.68], "film's_change": {"furthest_move": "O by 0.39 Å", "bonds_broken": "1 In–O"}, "saddle": {"its_unstable_mode_moves_most": "H", "hydrogen": [{"nearest_O_Å": 1.503, "its_metals": "Ga at 1.79 Å (3 O), Zn at 2.06 Å (3 O)", "Bader_charge_e": -0.06}], "atoms_within_3.5_Å_of_the_moving_H_xyz": "H 0.00 0.00 0.00; O -0.58 -0.60 -1.25; Ga 1.47 -0.55 0.85; Zn 0.01 1.65 1.23; O 0.74 -2.27 1.12; In -1.33 1.21 -1.95; O -0.52 2.71 -0.55; Zn -1.97 -1.98 -1.05; O 2.93 -0.58 -0.37; O 0.75 1.27 -2.66; O -2.32 -1.89 0.89; Zn 0.53 -3.27 -0.60; O 1.68 2.59 1.43; Zn -0.89 -2.51 2.12; In 1.16 -0.78 -3.12; In 1.47 2.86 -1.29; O 2.59 -0.13 2.31", "imaginary_wavenumber_cm⁻¹": 1210}, "end": {"hydrogen_is": "a hydroxyl", "hydrogen": [{"nearest_O_Å": 0.976, "next_O_Å": 2.54, "between_those_O_Å": 3.23, "nearest_O's_metals": "Zn at 2.03 Å (4 O), In at 2.12 Å (5 O)", "Bader_charge_e": 0.54}], "trapped_electrons": {"of_the_highest_filled_level": "Ga with 3 O has 17% (and gains 0.71 e), Zn with 3 O has 17% (and gains 0.40 e)", "closest_of_those_metals": "Ga–Zn at 2.51 Å, against 3.11 in the perfect film"}}, "end_over_the_start_eV": {"r²SCAN": -0.24, "HSE06": -0.28, "DD-PBE0": -0.27, "HISS": -0.13, "HSE06, relaxed": -0.28}, "barrier_eV": {"r²SCAN": 0.77, "HSE06": 0.8, "DD-PBE0": 0.81, "HISS": 1.01, "HSE06, relaxed": 0.8}, "barrier's_range_across_methods": {"eV": 0.24, "percent_of_their_mean": 28}, "zero-point_change_eV": -0.1, "rates": {"100 °C": {"prefactor_THz": 610.0, "log10_of_the_rate_per_second": {"r²SCAN": 4.4, "HSE06": 4.0, "DD-PBE0": 3.8, "HISS": 1.2, "HSE06, relaxed": 4.0}, "range_in_decades": 3.2, "H's_rate_over_D's": 3.8}, "250 °C": {"prefactor_THz": 190.0, "log10_of_the_rate_per_second": {"r²SCAN": 6.9, "HSE06": 6.6, "DD-PBE0": 6.4, "HISS": 4.6, "HSE06, relaxed": 6.6}, "range_in_decades": 2.3, "H's_rate_over_D's": 2.3}, "400 °C": {"prefactor_THz": 120.0, "log10_of_the_rate_per_second": {"r²SCAN": 8.3, "HSE06": 8.1, "DD-PBE0": 8.0, "HISS": 6.5, "HSE06, relaxed": 8.1}, "range_in_decades": 1.8, "H's_rate_over_D's": 1.9}}}, {"hop": "from H on metal to a hydroxyl", "saddles_on_the_way": 2, "H_moves_Å": [3.01], "film's_change": {"furthest_move": "O by 0.81 Å", "move_over_0.5_Å": "3 O and 2 Zn", "bonds_broken": "2 In–O and 3 Zn–O", "bonds_made": "4 Zn–O"}, "saddle": {"its_unstable_mode_moves_most": "H", "hydrogen": [{"nearest_O_Å": 1.441, "next_O_Å": 2.43, "between_those_O_Å": 2.98, "nearest_O's_metals": "Zn at 2.00 Å (3 O), In at 2.13 Å (6 O), In at 2.17 Å (6 O)", "its_metals": "Zn at 1.70 Å (3 O), Ga at 1.77 Å (3 O)", "Bader_charge_e": -0.06}], "atoms_within_3.5_Å_of_the_moving_H_xyz": "H 0.00 0.00 0.00; O 0.26 1.25 0.67; Zn -1.57 0.49 0.41; Ga 0.09 -1.76 -0.01; O 1.24 -1.44 1.51; O 1.58 -1.89 -1.19; O 1.82 1.08 -1.73; O -1.99 1.42 -1.35; In 1.56 0.62 2.29; In -0.05 1.69 -2.28; O -2.76 0.82 1.83; In 3.12 -1.38 0.17; In 0.81 3.31 0.75", "imaginary_wavenumber_cm⁻¹": 1235}, "end": {"hydrogen_is": "a hydroxyl", "hydrogen": [{"nearest_O_Å": 1.003, "next_O_Å": 1.62, "between_those_O_Å": 2.59, "nearest_O's_metals": "Zn at 2.11 Å (3 O), In at 2.17 Å (6 O), In at 2.22 Å (6 O)", "Bader_charge_e": 0.62}], "trapped_electrons": {"of_the_highest_filled_level": "Zn with 3 O has 20% (and gains 0.42 e), Ga with 3 O has 19% (and gains 0.65 e)", "closest_of_those_metals": "Zn–Ga at 2.44 Å, against 3.11 in the perfect film"}}, "end_over_the_start_eV": {"r²SCAN": -0.45, "HSE06": -0.61, "DD-PBE0": -0.6, "HISS": -0.6, "HSE06, relaxed": -0.64}, "barrier_eV": {"r²SCAN": 1.43, "HSE06": 1.38, "DD-PBE0": 1.39, "HISS": 1.44, "HSE06, relaxed": 1.35}, "barrier's_range_across_methods": {"eV": 0.09, "percent_of_their_mean": 7}, "zero-point_change_eV": -0.02, "rates": {"100 °C": {"prefactor_THz": 260.0, "log10_of_the_rate_per_second": {"r²SCAN": -4.8, "HSE06": -4.2, "DD-PBE0": -4.3, "HISS": -5.1, "HSE06, relaxed": -3.8}, "range_in_decades": 1.2, "H's_rate_over_D's": 3.5}, "250 °C": {"prefactor_THz": 120.0, "log10_of_the_rate_per_second": {"r²SCAN": 0.3, "HSE06": 0.8, "DD-PBE0": 0.7, "HISS": 0.2, "HSE06, relaxed": 1.1}, "range_in_decades": 0.9, "H's_rate_over_D's": 2.1}, "400 °C": {"prefactor_THz": 88.0, "log10_of_the_rate_per_second": {"r²SCAN": 3.3, "HSE06": 3.6, "DD-PBE0": 3.6, "HISS": 3.1, "HSE06, relaxed": 3.8}, "range_in_decades": 0.7, "H's_rate_over_D's": 1.8}}}]}], "note_on_the_runs": "A run of rough relaxations has up to four, with the time of all and the steps of the longest.", "run_times": ["rough r²SCAN relaxations of a search, in our DFT code, 40 runs (162 atoms): 229 to 644 s each on 8 vCPUs (AMD EPYC, Intel Xeon).", "rough r²SCAN bands, with their saddles and descents, in our DFT code, 86 runs (162 atoms): 98 to 2,048 s each on 8 vCPUs (AMD EPYC).", "r²SCAN saddle search and single point, in our DFT code, 4 runs (162 atoms): 211 to 383 s each on 8 vCPUs (AMD EPYC).", "single points in HSE06, DD-PBE0, HISS, with the search for lower states, in our DFT code, 6 runs (162 atoms): 674 to 1,506 s each on 16 vCPUs (AMD EPYC, Intel Xeon).", "HSE06 saddle search and single point, in our DFT code, 3 runs (162 atoms): 598 to 891 s each on 16 vCPUs (AMD EPYC).", "r²SCAN relaxation and single point, in our DFT code, 3 runs (162 atoms): 156 to 226 s each on 8 vCPUs (AMD EPYC).", "HSE06 relaxation and single point, in our DFT code, 3 runs (162 atoms): 372 to 1,079 s each on 16 vCPUs (AMD EPYC, Intel Xeon).", "the whole cell's rough r²SCAN force constants, by finite differences, in our DFT code, 5 runs (162 atoms): 182 to 222 s each on one H100.", "single points in r²SCAN, HSE06, DD-PBE0, HISS, with the search for lower states, in our DFT code, 2 runs (162 atoms): 43 to 47 s each on one H100."]}